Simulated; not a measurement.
{"series": "Local modes of Li_Ga–Sn_Ga in wurtzite GaN, by charge", "what_changes": "the charge", "about": "These values are gathered from the members' own records, and the series may have further members that aren't given here. A pair of members is compared in the methods that have both. The methods disagree on it if two put it in opposite orders, each by more than any stated margin, and it's otherwise too close to tell if one is within that margin. Signs are counted likewise. A percentage is null where the mean size is within the margin. Agreement between methods doesn't show that they're right.", "quantities": [{"quantity": "the harmonic wavenumber of the highest local vibrational mode of the defect's light atoms and their neighbours, in cm⁻¹", "methods_and_checks": ["Plane-wave PAW DFT in VASP, by finite displacements, in cells of 64 to 224 sites. Each method relaxes the defect itself, on one fixed lattice. A mode counts as local only outside the host's phonon bands, so a defect with none may still vibrate faster than one whose mode lies in a gap between them. Another method's value is for the mode that is highest in r²SCAN, though it may not be that method's own highest. It's r²SCAN's value times their ratio, which may be from a smaller cell or fewer k-points. A small v is a vacancy. For modes of heavier atoms, r²SCAN passed a check against 45 measured lines in semiconductors, with none in an oxide. It found no mode for one. Its harmonic values of the rest were 2.0% off on average and 9% at worst, and its changes between defects in one host were 8% off, with the right sign in 269 of the 270 that were over 3%. HSE06 was about 2% off, and PBEsol and RPBE 3 to 4% too low."], "members": [{"member": "-1", "note": "In r²SCAN it lies 3% above the host's phonon bands, but so near them that the longest longitudinal optical waves, which the cell lacks, may reach it. It's mostly a motion of the atoms about the light ones.", "r²SCAN": 764.0, "HSE06": 771.0, "PBEsol": 739.0, "RPBE": 743.0}, {"member": "0", "note": "In r²SCAN it lies in the gap between the host's phonon bands, from 342 to 538 cm⁻¹. It's mostly a motion of the atoms about the light ones.", "r²SCAN": 503.0, "PBEsol": 478.0}], "agreement": {"margin": 10.0, "all methods": {"on_each_member's_sign": {"agree": 2, "disagree": 0}, "on_each_pair's_order": {"agree": 1, "disagree": 0}}, "PBEsol against r²SCAN": {"on_each_member's_sign": {"agree": 2, "disagree": 0}, "on_each_pair's_order": {"agree": 1, "disagree": 0}, "mean_difference": -25.0, "mean_absolute_difference_as_percent_of_the_mean_size": 3.9, "mean_absolute_difference_in_changes_between_members_as_percent_of_their_mean_size": 0.0}}}]}